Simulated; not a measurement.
{"series": "Core-level shifts of the host's atoms around a guest on a site of O next to Ga on a site of Al in α-Al₂O₃", "what_changes": "the guest and the charge, and with them at times the shape or the kind of site", "about": "These values are gathered from the members' own records, and the series may have further members that aren't given here. A pair of members is compared in the methods that have both. The methods disagree on it if two put it in opposite orders, each by more than any stated margin, and it's otherwise too close to tell if one is within that margin. Signs are counted likewise. A percentage is null where the mean size is within the margin. Agreement between methods doesn't show that they're right.", "quantities": [{"quantity": "the Al 2p shift of the defect's own Al, or else of the one whose bonds it changes most, or if our count of bonds finds none, of the one within 5.5 Å that has the largest initial-state shift, against its own site in the perfect crystal (or, if it's on none, the mean of the sites), in eV", "methods_and_checks": ["Each is a ΔSCF shift in VASP, with a whole core hole, on r²SCAN's structure in a cell of 190 sites, and is positive for a higher binding energy. A small v is a vacancy. This method missed its lab check: r²SCAN's shifts of hosts' atoms were a mean 56% off those measured for the same bonds at surfaces, at interfaces and in films, mostly too large at charged defects and too small at neutral ones, and its shifts of guests were 89% off. That of Si–H in silicon had the wrong sign, and no metal's line was checked. In our tests on a few gas molecules, the frozen core of this PAW file for Al put two Al 2p shifts a mean 0.15 eV (12%) off all-electron ΔSCF's in PySCF."], "members": [{"member": "C_O–Ga_Al(+2)", "note": "The Al is on or near a site of its own, 2.0 Å from the nearest part of the defect, and has 5 O at 1.78 to 2.02 Å and 1 C at 2.05 Å.", "r²SCAN": 0.79, "HSE06": 0.81, "PBEsol": 0.77}, {"member": "C_O–Ga_Al(-2)", "note": "The Al is part of the defect itself, on no site of Al's own or sharing one, and has 3 O at 1.77 to 1.84 Å and 1 C at 1.99 Å.", "r²SCAN": -1.47, "HSE06": -1.44, "PBEsol": -1.38}, {"member": "Cl_O–Ga_Al(+1)", "note": "The Al is on or near a site of its own, 2.3 Å from the nearest part of the defect, and has 5 O at 1.77 to 2.04 Å and 1 Cl at 2.25 Å.", "r²SCAN": 0.59, "HSE06": 0.6, "PBEsol": 0.56}, {"member": "Cl_O–Ga_Al(-1)", "note": "The Al is on or near a site of its own, 2.2 Å from the nearest part of the defect, and has 5 O at 1.80 to 2.01 Å and 1 Cl at 2.16 Å.", "r²SCAN": -0.63, "HSE06": -0.63, "PBEsol": -0.62}, {"member": "F_O–Ga_Al(-1)", "note": "The Al is on or near a site of its own, 1.9 Å from the nearest part of the defect, and has 5 O at 1.81 to 1.99 Å and 1 F at 1.90 Å. Another Al's initial-state shift in r²SCAN is the other way, -0.76 eV against this one's +0.11.", "r²SCAN": 0.1, "HSE06": 0.11, "PBEsol": 0.08}], "agreement": {"margin": 0.1, "all methods": {"on_each_member's_sign": {"agree": 4, "disagree": 0, "too_close_to_tell": 1}, "on_each_pair's_order": {"agree": 10, "disagree": 0}}, "HSE06 against r²SCAN": {"on_each_member's_sign": {"agree": 4, "disagree": 0, "too_close_to_tell": 1}, "on_each_pair's_order": {"agree": 10, "disagree": 0}, "mean_difference": 0.014, "mean_absolute_difference_as_percent_of_the_mean_size": 2.0, "mean_absolute_difference_in_changes_between_members_as_percent_of_their_mean_size": 1.2}, "PBEsol against r²SCAN": {"on_each_member's_sign": {"agree": 4, "disagree": 0, "too_close_to_tell": 1}, "on_each_pair's_order": {"agree": 10, "disagree": 0}, "mean_difference": 0.006, "mean_absolute_difference_as_percent_of_the_mean_size": 4.7, "mean_absolute_difference_in_changes_between_members_as_percent_of_their_mean_size": 4.7}}}]}